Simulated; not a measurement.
{"material": "Fd-3m Lu₂Sn₂O₇(110) on Cc Cu₂GeS₃(010)", "family": "junctions of semiconductors and insulators", "design": {"substrate": "Cu2GeS3", "film": "Lu2Sn2O7", "fit": 1}, "method": "One abrupt interface between two stoichiometric slabs in vacuum, at 0 K, with the film strained to the substrate. Indices are on the axes of each space group's standard setting. Each crystal was relaxed beforehand in r²SCAN+rVV10 in VASP. The learned potential PET-MAD ranked its faces and endings, and with D3 chose the arrangement, and but for magnetic metals and some other magnets set the film's thinning and inner displacements and each slab's far face, which DFT holds as they are. r²SCAN+rVV10 in our DFT code (PAW, 480 eV, dipole correction) relaxed up to 6 Å on each side of the interface, and the same atoms of each slab alone, for up to three pairs of endings. The values are those of the pair with the highest work of separation less the cost of its two cuts, which is the potential's less what the bare slabs gain in DFT. Band edges are those of the unstrained bulk crystals in HSE06, plus any spin–orbit shift from r²SCAN in VASP, lined up by the atoms' potentials in each slab's middle, and followed to the interface along any field there.", "check_against_measurements": {"summary": "The valence offsets were compared with published measurements on 103 pairs, whatever face was measured, and the conduction offsets on 40, many of them derived from measured gaps. They were 0.91 and 0.93 eV off (root mean square). Half of the valence offsets were within 0.38 eV, but 19 missed by over 1 eV, and the worst by 3.9 eV. Sorted afterwards, those with a face that is said to be made neutral by a partly filled plane, or with a warning of a field, did no better than predicting no change, and those with a gap of over 6 eV were about 1.2 eV off. The work and the dipole are unchecked. About a fifth of the library was added after this comparison: most of its magnets, ordered alloys and semimetals, every crystal of over 24 atoms, and those with Pr, Nd or a noble gas.", "properties": {"valence offset": {"bar": "missed, with a mean error in a change of 0.92 eV, against a bar of 0.35 and 1.76 for predicting no change", "least_change_taken_as_resolved": "0.95 eV"}, "conduction offset": {"bar": "missed, with a mean error in a change of 0.70 eV, against a bar of 0.35 and 1.42 for predicting no change", "least_change_taken_as_resolved": "0.95 eV"}}}, "known_limit": "Where our DFT code holds a lanthanide's 4f shell in the core, it uses pslibrary's PAW files with an added f projector. That projector was set by agreement with VASP, so a repeat in VASP isn't wholly independent. Our DFT code often warns that a k-mesh, which is shifted off Γ, lacks the crystal's symmetry. For 107 bulk crystals with that warning, the HSE06 gaps were within 0.1 eV of VASP's. Its effect on the slabs is untested.", "warnings": ["The 4f electrons of Lu are held in the core, as for a trivalent atom, by pslibrary's PAW files with an added f projector that was set by agreement with VASP.", "Nothing tests how far the two crystals would react in time, or whether this interface could be grown. Other faces, endings or oxygen contents can give very different values."], "caution": "Some of these results are doubtful; see the notes after them.", "substrate": {"formula": "Cu2GeS3", "space_group": "Cc", "lattice_lengths_A": [6.401, 11.17, 6.419], "face": "(010)", "cells_in_the_ending": 1, "outer_planes_before_relaxing": "CuGeS₂, Cu₂S₂ at 1.9 Å", "on_the_relaxed_bare_face": "each element's outermost atom lies at a depth of 0.0 Å for S, 0.7 Å for Ge and 0.8 Å for Cu", "hse06_gap_eV": 1.23, "r2scan_rvv10_gap_without_spin_orbit_coupling_eV": 0.46, "spin_orbit_coupling_included": true, "bare_ionisation_energy_eV": 5.76, "bare_electron_affinity_eV": 4.53}, "film": {"formula": "Lu2Sn2O7", "space_group": "Fd-3m", "lattice_lengths_A": [10.24, 10.24, 10.24], "face": "(110)", "cells_in_the_ending": 1, "outer_planes_before_relaxing": "LuSnO₂, O₂ at 0.5 Å, Lu₂Sn₂O₆ at 2.0 Å (the cut goes through a plane of Lu₂Sn₂O₄, and leaves it partly filled, with LuSnO₂)", "on_the_relaxed_bare_face": "each element's outermost atom lies at a depth of 0.0 Å for O, 0.1 Å for Sn and 0.3 Å for Lu", "note": "The lattice lengths are the unstrained crystal's, and the bare levels the strained film's.", "hse06_gap_eV": 4.45, "r2scan_rvv10_gap_without_spin_orbit_coupling_eV": 3.46, "spin_orbit_coupling_included": true, "bare_ionisation_energy_eV": 7.25, "bare_electron_affinity_eV": 2.79}, "fit": "1 cell of Lu₂Sn₂O₇(110) on 2 of Cu₂GeS₃(010), with [1-10] along [101], in 77.7 Å² and 206 atoms; the film is strained by +2.8% and +1.9% in the plane and −1.6% along its normal", "values": {"valence_offset_eV": -2.06, "conduction_offset_eV": 1.16, "work_of_separation_J_per_m2": 1.0, "shortest_distance_across_A": 1.82, "interface_dipole_eV": -0.58, "alignment": "straddling (type I), with the lower conduction edge in Cu₂GeS₃ and the higher valence edge in Cu₂GeS₃"}, "standard_errors": {}, "definitions": {"valence_offset_eV": "The film's valence edge less the substrate's.", "conduction_offset_eV": "The film's conduction edge less the substrate's.", "work_of_separation_J_per_m2": "The energy to part the interface into two relaxed slabs, with the film still strained.", "shortest_distance_across_A": "The shortest distance between an atom of the substrate and one of the film.", "interface_dipole_eV": "How far joining raises the film's levels against the substrate's, from where a common vacuum level puts them."}, "search": ["the learned potential PET-MAD, with D3's dispersion, relaxed 32 placings, and has a work of separation of 1.00 J/m² for this one", "Cu₂GeS₃ ends, before relaxing and in one cell of its face, in CuGeS₂, Cu₂S₂ at 1.9 Å", "Lu₂Sn₂O₇ ends, before relaxing and in one cell of its face, in LuSnO₂, O₂ at 0.5 Å, Lu₂Sn₂O₆ at 2.0 Å (the cut goes through a plane of Lu₂Sn₂O₄, and leaves it partly filled, with LuSnO₂)"], "other_endings": [], "bonding": "shortest distance across 1.82 Å (O–Ge, the film's atom first); contacts within 1.17 times their covalent radii and 0.7 Å of both atoms' shortest: O–Ge 1.3 per nm² at 1.82 Å, O–Cu 1.3 per nm² at 2.01 Å, Sn–S 1.3 per nm² at 2.52 Å, Lu–S 1.3 per nm² at 2.66 Å", "structure": {"cell_A": [[-4.305, 6.067, 0.0], [-8.496, -6.067, 0.0], [0.0, 0.0, 53.76]], "symbols": "S S Cu Ge S Cu Cu S Ge Cu S S S S Cu Ge S Cu Cu S Ge Cu S S S S Cu Ge S Cu Cu S Ge Cu S S S S Cu Ge S Cu Cu S Ge Cu S S S S Cu Ge S Cu Cu S Ge Cu S S S S Cu Ge S Cu Cu S Ge Cu S S S S Cu Ge S Cu Cu S Ge Cu S S S S Cu Ge S Cu Cu S Ge Cu S S O O Lu Sn O O Lu Lu Sn Sn O O O O O O O O O O Lu Lu Sn Sn O O O O Lu Lu Sn Sn O O O O O O O O O O Lu Lu Sn Sn O O O O Lu Lu Sn Sn O O O O O O O O O O Lu Lu Sn Sn O O O O Lu Lu Sn Sn O O O O O O O O O O Lu Lu Sn Sn O O O O Lu Lu Sn Sn O O O O O O O O Lu Sn O O", "substrate_atoms": 96, "positions_from_the_learned_potential_A": [[-10.55, -0.78, 6.57], [-8.42, -3.73, 6.67], [-12.37, 0.24, 7.36], [-10.28, -2.81, 7.25], [-3.15, 2.24, 8.62], [-9.63, -0.06, 8.57], [-5.32, 2.99, 8.65], [-7.44, -0.78, 8.72], [-4.22, 5.94, 10.49], [-10.64, -3.03, 10.53], [-10.6, -0.74, 10.52], [-8.49, -3.85, 10.54], [-7.45, -0.81, 12.39], [-3.15, 2.28, 12.41], [-9.6, -0.0, 12.42], [-5.26, 2.92, 12.45], [-8.47, -3.8, 14.23], [-12.77, -0.0, 14.24], [-10.62, -3.04, 14.29], [-10.63, -0.77, 14.29], [-9.51, -0.12, 16.08], [-5.35, 3.03, 16.11], [-7.4, -0.76, 16.11], [-3.2, 2.22, 16.14], [-10.65, -0.81, 17.98], [-8.45, -3.79, 18.0], [-4.3, 6.07, 18.01], [-10.56, -3.15, 18.03], [-3.18, 2.26, 19.82], [-9.57, -0.0, 19.83], [-5.32, 3.03, 19.87], [-7.43, -0.77, 19.88], [-12.71, -0.12, 21.67], [-2.15, 3.03, 21.69], [-10.6, -0.76, 21.7], [-8.5, -3.84, 21.72], [-7.45, -0.8, 23.55], [-3.18, 2.24, 23.52], [-9.62, 0.0, 23.62], [-5.29, 2.9, 23.65], [-8.42, -3.74, 25.43], [-12.69, 0.07, 25.35], [-10.54, -2.97, 25.27], [-10.59, -0.74, 25.5], [-9.47, -0.01, 27.36], [-5.01, 3.26, 26.74], [-7.39, -0.75, 27.41], [-3.1, 2.23, 27.06], [-4.15, -0.78, 6.57], [-6.32, 2.34, 6.67], [-5.97, 0.24, 7.36], [-8.18, 3.26, 7.25], [-9.55, 2.24, 8.62], [-3.23, -0.06, 8.57], [-7.41, -3.08, 8.65], [-5.34, 5.29, 8.72], [-6.32, -0.13, 10.49], [-4.24, -3.03, 10.53], [-4.2, -0.74, 10.52], [-6.39, 2.22, 10.54], [-5.35, 5.26, 12.39], [-9.55, 2.28, 12.41], [-3.2, -0.0, 12.42], [-7.36, -3.15, 12.45], [-6.38, 2.26, 14.23], [-6.37, -0.0, 14.24], [-8.52, 3.03, 14.29], [-4.22, -0.77, 14.29], [-3.11, -0.12, 16.08], [-7.45, -3.03, 16.11], [-5.3, 5.31, 16.11], [-9.6, 2.22, 16.14], [-4.25, -0.81, 17.98], [-6.35, 2.28, 18.0], [-6.4, -0.0, 18.01], [-8.46, 2.92, 18.03], [-9.58, 2.26, 19.82], [-3.17, -0.0, 19.83], [-7.42, -3.04, 19.87], [-5.33, 5.3, 19.88], [-6.31, -0.12, 21.67], [-8.55, 3.03, 21.69], [-4.2, -0.76, 21.7], [-6.4, 2.22, 21.72], [-5.36, 5.27, 23.54], [-9.53, 2.28, 23.58], [-3.22, -0.03, 23.63], [-7.33, -3.14, 23.63], [-6.47, 2.22, 25.39], [-6.41, -0.09, 25.51], [-4.33, -3.06, 25.59], [-4.27, -0.8, 25.44], [-3.4, -0.15, 27.5], [-7.36, -3.04, 27.39], [-1.17, -0.69, 27.05], [-9.56, 2.21, 27.48], [-10.57, -0.77, 47.18], [-8.54, -3.63, 47.19], [-8.46, -5.98, 46.88], [-10.45, -2.84, 47.0], [-2.27, 1.15, 46.87], [-4.02, 3.6, 46.88], [-7.49, -3.01, 45.22], [-9.65, 0.02, 45.22], [-3.15, 0.18, 45.34], [-5.22, 3.09, 45.34], [-7.61, -5.37, 45.13], [-7.65, -0.84, 45.15], [-4.96, 1.09, 45.34], [-1.63, -1.11, 45.75], [-9.89, -2.44, 45.16], [-5.32, -3.75, 45.38], [-2.23, 0.96, 43.71], [-4.14, -0.98, 44.0], [-6.63, 2.53, 44.0], [-4.18, 3.71, 43.72], [-6.42, 0.04, 43.68], [-8.39, -5.93, 43.25], [-10.67, -2.99, 43.43], [-4.32, -3.03, 43.73], [-10.54, -0.93, 43.15], [-8.65, 1.04, 43.22], [-6.21, -2.41, 43.22], [-8.69, -3.55, 43.15], [-5.41, 3.07, 41.72], [-3.23, 0.01, 41.71], [-9.55, 0.06, 41.69], [-7.42, -2.94, 41.68], [-5.33, 0.82, 41.76], [-1.1, -0.73, 41.64], [-7.11, -5.02, 41.65], [-7.75, -0.91, 41.65], [-3.51, -2.45, 41.81], [-2.97, 2.51, 41.7], [-8.69, 1.05, 40.15], [-10.48, -0.92, 40.15], [-8.66, -3.52, 40.15], [-6.21, -2.43, 40.15], [-8.48, -6.0, 39.92], [-6.38, 0.06, 39.91], [-4.23, -2.97, 39.91], [-10.63, -2.97, 39.92], [-4.08, -0.92, 39.68], [-2.29, 1.05, 39.68], [-4.11, 3.64, 39.68], [-6.56, 2.55, 39.68], [-7.43, -2.97, 38.13], [-9.58, 0.07, 38.13], [-3.19, 0.06, 38.13], [-5.34, 3.1, 38.13], [-7.41, -5.23, 38.13], [-7.46, -0.71, 38.13], [-5.03, 1.02, 38.13], [-1.34, -0.9, 38.13], [-9.86, -2.4, 38.13], [-5.01, -3.54, 38.13], [-2.29, 1.05, 36.59], [-4.08, -0.92, 36.59], [-6.56, 2.55, 36.59], [-4.11, 3.64, 36.59], [-6.38, 0.06, 36.35], [-8.48, -6.0, 36.35], [-10.63, -2.97, 36.35], [-4.23, -2.97, 36.35], [-10.48, -0.92, 36.11], [-8.69, 1.05, 36.12], [-6.21, -2.43, 36.11], [-8.66, -3.52, 36.11], [-5.4, 3.08, 34.56], [-3.21, 0.05, 34.58], [-9.55, 0.05, 34.59], [-7.43, -2.95, 34.58], [-5.31, 0.83, 34.53], [-1.09, -0.72, 34.63], [-7.11, -5.03, 34.59], [-7.74, -0.91, 34.6], [-3.5, -2.46, 34.47], [-2.9, 2.54, 34.55], [-8.66, 1.03, 33.05], [-10.5, -0.94, 33.09], [-8.67, -3.53, 33.05], [-6.21, -2.44, 33.06], [-8.38, -5.95, 32.99], [-6.43, 0.01, 32.65], [-4.3, -3.03, 32.57], [-10.65, -2.99, 32.76], [-4.21, -0.97, 32.34], [-2.25, 0.95, 32.59], [-4.17, 3.72, 32.6], [-6.61, 2.52, 32.33], [-7.46, -3.02, 31.04], [-9.61, 0.04, 31.13], [-3.21, 0.13, 30.99], [-5.21, 3.09, 30.99], [-11.86, 0.66, 31.1], [-7.63, -0.85, 31.14], [-4.96, 1.1, 30.88], [-1.75, -1.2, 30.55], [-9.91, -2.38, 30.98], [-5.29, -3.75, 30.92], [-2.08, 1.17, 29.73], [-3.9, 3.81, 29.64], [-0.17, 0.04, 29.4], [-10.47, -2.92, 29.13], [-10.32, -0.72, 28.8], [-8.47, -3.59, 28.99]], "relaxed_positions_A": [[-10.55, -0.78, 6.57], [-8.42, -3.73, 6.67], [-12.37, 0.24, 7.36], [-10.28, -2.81, 7.25], [-3.15, 2.24, 8.62], [-9.63, -0.06, 8.57], [-5.32, 2.99, 8.65], [-7.44, -0.78, 8.72], [-4.22, 5.94, 10.49], [-10.64, -3.03, 10.53], [-10.6, -0.74, 10.52], [-8.49, -3.85, 10.54], [-7.45, -0.81, 12.39], [-3.15, 2.28, 12.41], [-9.6, -0.0, 12.42], [-5.26, 2.92, 12.45], [-8.47, -3.8, 14.23], [-12.77, -0.0, 14.24], [-10.62, -3.04, 14.29], [-10.63, -0.77, 14.29], [-9.51, -0.12, 16.08], [-5.35, 3.03, 16.11], [-7.4, -0.76, 16.11], [-3.2, 2.22, 16.14], [-10.65, -0.81, 17.98], [-8.45, -3.79, 18.0], [-4.3, 6.07, 18.01], [-10.56, -3.15, 18.03], [-3.18, 2.26, 19.82], [-9.57, -0.0, 19.83], [-5.32, 3.03, 19.87], [-7.43, -0.77, 19.88], [-12.71, -0.12, 21.67], [-2.15, 3.03, 21.69], [-10.6, -0.76, 21.7], [-8.5, -3.84, 21.72], [-7.45, -0.8, 23.56], [-3.16, 2.26, 23.54], [-9.6, 0.01, 23.62], [-5.29, 2.91, 23.65], [-8.41, -3.75, 25.43], [-12.69, 0.07, 25.34], [-10.51, -2.96, 25.28], [-10.58, -0.73, 25.51], [-9.46, -0.01, 27.37], [-5.03, 3.25, 26.76], [-7.39, -0.76, 27.38], [-3.09, 2.27, 27.07], [-4.15, -0.78, 6.57], [-6.32, 2.34, 6.67], [-5.97, 0.24, 7.36], [-8.18, 3.26, 7.25], [-9.55, 2.24, 8.62], [-3.23, -0.06, 8.57], [-7.41, -3.08, 8.65], [-5.34, 5.29, 8.72], [-6.32, -0.13, 10.49], [-4.24, -3.03, 10.53], [-4.2, -0.74, 10.52], [-6.39, 2.22, 10.54], [-5.35, 5.26, 12.39], [-9.55, 2.28, 12.41], [-3.2, -0.0, 12.42], [-7.36, -3.15, 12.45], [-6.38, 2.26, 14.23], [-6.37, -0.0, 14.24], [-8.52, 3.03, 14.29], [-4.22, -0.77, 14.29], [-3.11, -0.12, 16.08], [-7.45, -3.03, 16.11], [-5.3, 5.31, 16.11], [-9.6, 2.22, 16.14], [-4.25, -0.81, 17.98], [-6.35, 2.28, 18.0], [-6.4, -0.0, 18.01], [-8.46, 2.92, 18.03], [-9.58, 2.26, 19.82], [-3.17, -0.0, 19.83], [-7.42, -3.04, 19.87], [-5.33, 5.3, 19.88], [-6.31, -0.12, 21.67], [-8.55, 3.03, 21.69], [-4.2, -0.76, 21.7], [-6.4, 2.22, 21.72], [-5.36, 5.27, 23.56], [-9.52, 2.28, 23.59], [-3.21, -0.0, 23.61], [-7.32, -3.13, 23.62], [-6.47, 2.22, 25.41], [-6.37, -0.05, 25.51], [-4.31, -3.02, 25.6], [-4.24, -0.77, 25.46], [-3.36, -0.11, 27.51], [-7.38, -3.06, 27.43], [-1.12, -0.67, 27.08], [-9.56, 2.2, 27.47], [-10.57, -0.77, 47.14], [-8.54, -3.63, 47.15], [-8.46, -5.98, 46.84], [-10.45, -2.84, 46.96], [-2.27, 1.15, 46.82], [-4.01, 3.6, 46.84], [-7.49, -3.01, 45.18], [-9.64, 0.02, 45.18], [-3.15, 0.18, 45.3], [-5.21, 3.09, 45.3], [-7.6, -5.37, 45.09], [-7.65, -0.84, 45.11], [-4.95, 1.09, 45.3], [-1.63, -1.11, 45.71], [-9.89, -2.44, 45.11], [-5.32, -3.75, 45.34], [-2.23, 0.96, 43.67], [-4.14, -0.98, 43.96], [-6.63, 2.54, 43.96], [-4.18, 3.71, 43.68], [-6.42, 0.04, 43.64], [-8.39, -5.93, 43.21], [-10.67, -2.99, 43.39], [-4.32, -3.03, 43.69], [-10.54, -0.93, 43.11], [-8.65, 1.04, 43.18], [-6.21, -2.41, 43.18], [-8.68, -3.55, 43.11], [-5.41, 3.07, 41.67], [-3.23, 0.01, 41.67], [-9.55, 0.07, 41.65], [-7.42, -2.93, 41.64], [-5.32, 0.82, 41.72], [-1.1, -0.73, 41.6], [-7.11, -5.02, 41.61], [-7.75, -0.91, 41.61], [-3.5, -2.45, 41.77], [-2.96, 2.51, 41.65], [-8.69, 1.05, 40.11], [-10.48, -0.92, 40.11], [-8.66, -3.52, 40.11], [-6.2, -2.43, 40.11], [-8.48, -6.0, 39.88], [-6.38, 0.07, 39.87], [-4.23, -2.97, 39.87], [-10.63, -2.97, 39.87], [-4.08, -0.92, 39.64], [-2.29, 1.05, 39.64], [-4.11, 3.64, 39.64], [-6.56, 2.55, 39.64], [-7.43, -2.97, 38.09], [-9.58, 0.07, 38.09], [-3.18, 0.07, 38.09], [-5.34, 3.1, 38.09], [-7.4, -5.23, 38.09], [-7.46, -0.71, 38.09], [-5.03, 1.03, 38.09], [-1.34, -0.9, 38.09], [-9.86, -2.4, 38.09], [-5.0, -3.54, 38.09], [-2.29, 1.05, 36.55], [-4.08, -0.92, 36.55], [-6.56, 2.55, 36.55], [-4.11, 3.64, 36.55], [-6.38, 0.06, 36.31], [-8.48, -6.0, 36.31], [-10.63, -2.97, 36.31], [-4.23, -2.97, 36.31], [-10.48, -0.92, 36.07], [-8.69, 1.05, 36.07], [-6.21, -2.43, 36.07], [-8.66, -3.51, 36.07], [-5.43, 3.09, 34.54], [-3.2, 0.08, 34.59], [-9.55, 0.05, 34.56], [-7.43, -2.95, 34.55], [-5.31, 0.84, 34.52], [-1.09, -0.72, 34.62], [-7.13, -5.04, 34.57], [-7.73, -0.91, 34.59], [-3.48, -2.45, 34.44], [-2.91, 2.51, 34.52], [-8.65, 1.01, 33.02], [-10.51, -0.94, 33.07], [-8.67, -3.55, 33.03], [-6.22, -2.43, 33.04], [-8.37, -5.95, 32.99], [-6.42, 0.01, 32.63], [-4.31, -3.04, 32.55], [-10.65, -3.0, 32.75], [-4.25, -0.98, 32.29], [-2.25, 0.93, 32.6], [-4.19, 3.74, 32.61], [-6.62, 2.51, 32.32], [-7.46, -3.03, 31.07], [-9.61, 0.03, 31.14], [-3.21, 0.13, 31.0], [-5.21, 3.11, 30.99], [-11.86, 0.65, 31.13], [-7.64, -0.87, 31.18], [-4.95, 1.12, 30.91], [-1.73, -1.18, 30.55], [-9.89, -2.37, 31.0], [-5.33, -3.77, 30.93], [-2.07, 1.18, 29.75], [-3.87, 3.85, 29.69], [-0.18, 0.05, 29.45], [-10.46, -2.9, 29.15], [-10.28, -0.71, 28.83], [-8.45, -3.61, 29.04]], "largest_force_eV_per_A": 0.036}, "notes_on_the_results": {"warnings": ["In the slab of Lu₂Sn₂O₇, the elements' potentials have shifted from the bulk's by amounts that differ by 0.25 eV, and their mean places its edges.", "Lu₂Sn₂O₇'s bare levels, and so the dipole, are those of its partly filled plane, and may be far from a real surface's. So may the line-up, where the crystals hardly bond.", "The joined cell has next to no gap in r²SCAN, so the offsets depend on how the states there are filled."]}, "run_times": ["structure search with the learned potential PET-MAD and D3 (206 atoms): 820 s on 16 vCPUs (AMD EPYC).", "r²SCAN+rVV10 potentials and edges of a bulk crystal in our DFT code (12 atoms): 20 s on 16 vCPUs (AMD EPYC).", "HSE06 band edges of a bulk crystal in our DFT code (12 atoms): 51 s on 16 vCPUs (AMD EPYC).", "r²SCAN+rVV10 potentials and edges of a bulk crystal in our DFT code (22 atoms): 13 s on 16 vCPUs (Intel Xeon).", "HSE06 band edges of a bulk crystal in our DFT code (22 atoms): 126 s on 60 vCPUs (AMD EPYC).", "r²SCAN+rVV10 relaxation of a slab in our DFT code, 2 runs (110 to 206 atoms): 274 to 8,097 s each on 16 vCPUs (AMD EPYC, Intel Xeon).", "r²SCAN+rVV10 single point of a slab in our DFT code, 2 runs (110 to 206 atoms): 123 to 2,635 s each on 16 vCPUs (AMD EPYC).", "r²SCAN+rVV10 relaxation of a slab in our DFT code (96 atoms): 85 s on 16 vCPUs (AMD EPYC).", "r²SCAN+rVV10 single point of a slab in our DFT code (96 atoms): 49 s on 16 vCPUs (AMD EPYC)."]}